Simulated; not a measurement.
{"capacitor": "A film of wurtzite Al₀.₆₇Sc₀.₃₃N (0001), 8 cation planes thick, at the polar bulk's lattice, between Pt(111) electrodes, polarised upwards, with one N vacancy in the layer of cation plane 5", "model": "It's a periodic stack at 0 K, which starts as one domain with abrupt, coherent interfaces, though the search may move their outermost anions. One slab of the electrode joins the film's top to the next image's bottom, which shorts the capacitor. The cell's area is 55.3 Å², each plane has 6 of the film's cations, and the electrodes are strained onto it. The alloy is one ordered arrangement, with the same composition in every layer, and its rarer cations in zigzag chains of neighbours across the film, so its gap can differ from a random alloy's. Unless a change is named, the film starts stoichiometric, in whole bilayers. Polarisation is counted from the flat, layered form's, so it points to the metal-polar face.", "method": "Plane-wave PAW DFT in VASP 6.6.1 at 520 eV, with 3 irreducible k-points, Gaussian smearing of 0.15 eV and no spin. For each face the learned potential PET-MAD proposed structures, from a basin-hopping search of the registry and the outermost atoms' places, at one orientation of the electrode. Where it found several low ones, they were ranked by three DFT steps each, in a film of 6 cation planes whose middle was held as in the bulk. The whole stack's atoms and its third cell vector were then relaxed in r²SCAN+rVV10, with PET-MAD proposing the steps. Every other method is a single point on that structure. In that relaxed stack PET-MAD tried 6 anions to take. After three DFT steps its best starts had 0.00 eV and 0.00 eV (from the unrelaxed site) over the one that was relaxed in r²SCAN+rVV10, as a neutral cell. The defect repeats every 55 Å² (1.8×10¹⁴ cm⁻²), with its nearest image 5.6 Å away. A defect can trade electrons with the electrodes, and a charged one is then a sheet of charge, which can cost more than a dilute one would. The N goes to N₂ at 0 K, with no zero-point energy or correction of the molecule's binding. Where atoms took each other's sites, the defect is given where it ended. The emptied site is carried with the cation planes beside it. The bands' shifts are those of the electrostatic potential at the cations. A barrier is the distance from the Fermi level to the film's band edge, extrapolated to its outermost cations along the straight line of the electrostatic potential at its middle's atoms, whose slope is the field. In a polar (001) fluorite that line is fitted with a tail from each face, which falls to 31% a plane, so its field is the one that the middle would have without the faces' distortions. r²SCAN+rVV10's edges are those of a crystal that repeats the film's middle, on a Γ-centred mesh and without spin–orbit coupling. A layer's offset is null where it lacks a fifth or more of the bulk's anions.", "known_errors": "These energies have no measured values to be checked against. Faces of nearly the same energy can have very different barriers, and the search can miss a lower one. Between HfO₂, Hf₀.₅Zr₀.₅O₂ and ZrO₂ on one electrode, beyond the usual shift between those films, 30% of the barriers differed by over 0.25 eV (14% of their mean), and the worst by 2.5 eV, which can reverse the change on switching. So such a difference may come from the face that was found, and not from the film or electrode.", "numerical_checks": "The relaxation took 4 DFT points, and left a largest force of 0.030 eV/Å. A single point with spin ended with moments of up to 0.17 µB, on Pt, and an energy 0.015 eV a cell lower.", "the_film's_bulk": {"lattice": "stress-free", "atoms_in_its_cell": 12, "that_cell's_r²SCAN+rVV10_edges_A": [5.636, 5.657, 4.96], "angles_deg": [90.0, 90.0, 119.9], "gaps_eV": {"r²SCAN+rVV10": 3.28, "PBEsol": 2.8, "LDA": 2.75, "RPBE": 2.94, "TASK": 3.93, "HSE06": 4.2}, "the_polar_phase's_r²SCAN+rVV10_polarisation_across_the_film_uC_per_cm2": 106.3, "its_PBEsol_optical_permittivity": 5.7}, "the_electrodes": {"crystal": "fcc Pt", "face": "Pt(111)", "r²SCAN+rVV10_bulk_a_b_c_A": [3.935, 3.935, 3.935], "principal_strains_to_fit_the_film_percent": [1.8, 1.3], "atomic_planes": 5, "atoms_in_its_first_plane": {"Pt": 8}}, "energy_to_make_it_eV": {"r²SCAN+rVV10": 4.02, "PBEsol": 3.58, "LDA": 3.98, "RPBE": 3.13, "the_methods_agree_in_sign": "yes", "PBEsol_on_a_finer_k-mesh": 3.59, "r²SCAN+rVV10_with_spin": 4.03}, "without_the_defect": {"outcome": "It stays polar, with 102% of the bulk's polarisation across its middle.", "r²SCAN+rVV10_barriers_at_the_bottom_and_top_eV": {"for_electrons": [1.89, 2.22], "for_holes": [1.45, 1.12]}, "r²SCAN+rVV10_upward_field_MV_per_cm": 1.9}, "r²SCAN+rVV10_surroundings": {"the_emptied_site": {"height_above_the_bottom_cation_plane_A": 9.32, "its_nearest_atoms_before_A": "Al 1.88; Al 1.88; Al 1.88; Sc 2.09", "and_after_A": "Al 1.89; Al 1.91; Al 1.92; Sc 2.09; N 2.91; N 2.96; N 2.97; N 2.99"}, "electrons_that_the_electrode's_own_atoms_gain_at_the_bottom_and_top_by_Bader": [0.15, 0.21], "cation_planes_from_the_bottom": {"height_A": [0.0, 2.49, 4.95, 7.41, 9.9, 12.39, 14.9, 17.46], "cations'_offset_above_their_layer's_anions_A": [0.39, 0.46, 0.46, 0.45, 0.51, 0.55, 0.56, 0.61], "that_offset_in_the_bulk_A": [0.5, 0.5, 0.5, 0.5, 0.5, 0.5, 0.5, 0.5], "states_at_the_Fermi_level_per_eV_and_cation": [0.02, 0.0033, 0.00038, 9.1e-05, 0.00022, 0.00052, 0.008, 0.018], "cations'_mean_Bader_charge_e": [2.23, 2.23, 2.23, 2.13, 2.06, 2.23, 2.22, 2.18], "that_offset_without_the_defect_A": [0.44, 0.52, 0.52, 0.51, 0.51, 0.51, 0.51, 0.56], "the_defect's_shift_of_the_bands_against_the_Fermi_level_eV": [-0.18, -0.35, -0.57, -0.79, -1.03, -0.62, -0.36, -0.16]}}, "r²SCAN+rVV10_structure": {"formula": "Sc16N47Al32Pt40", "cell_A": [[5.636, 0.0, 0.0], [0.0, 9.81, 0.0], [1.767, -0.657, 31.437]], "only_these_atoms_are_printed": "those within 4.5 Å of the defect", "the_emptied_site_x_y_z_A": [1.88, 3.18, 9.32], "atoms_x_y_z_A": "N 2.98 1.81 6.88; N 0.18 3.15 6.89; N 5.57 0.04 7.05; N 2.74 4.92 7.16; Sc 2.02 0.01 7.32; Sc 4.86 4.95 7.33; Al 1.95 3.24 7.43; Al 4.77 1.70 7.44; Al 1.95 6.63 7.48; N 4.69 1.85 9.31; N 1.90 6.74 9.35; N 2.11 0.06 9.49; N 4.95 4.97 9.50; Sc 2.85 4.97 9.80; Sc 0.03 0.05 9.84; Al 0.06 3.28 9.92; Al 2.93 1.69 9.92; Al 0.11 6.65 9.95; N 0.20 3.18 11.77; N 3.00 1.88 11.77; N 2.75 4.97 11.91; Sc 4.85 4.97 12.33; Sc 2.03 0.07 12.34; Al 1.96 3.30 12.42; Al 4.78 1.75 12.42"}, "run_times": ["r²SCAN+rVV10 relaxation of the film's bulk crystal in VASP (12 atoms): 1,844 s on 32 vCPUs (AMD EPYC).", "r²SCAN+rVV10, PBEsol, LDA, RPBE, TASK band edges of the film's bulk crystal in VASP (12 atoms): 82 s on 32 vCPUs (Intel Xeon).", "HSE06 band edges of the film's bulk crystal in VASP (12 atoms): 927 s on 32 vCPUs (AMD EPYC).", "r²SCAN+rVV10 Berry phases and PBEsol optical permittivity of the film's bulk crystal in VASP (12 atoms): 672 s on 32 vCPUs (AMD EPYC).", "r²SCAN+rVV10 relaxation of an electrode's bulk crystal in VASP (4 atoms): 309 s on 16 vCPUs (AMD EPYC).", "r²SCAN+rVV10 relaxation and single points of a molecule in VASP (2 atoms): 178 s on 16 vCPUs (AMD EPYC).", "search for an interface's structure with the learned potential PET-MAD, 2 runs (88 atoms): 387 to 503 s each on 32 vCPUs (AMD EPYC, Intel Xeon).", "first relaxation of a capacitor with the learned potential PET-MAD, 7 runs (112 to 136 atoms): 14 to 24 s each on 8 vCPUs (AMD EPYC).", "r²SCAN+rVV10 relaxation of a capacitor in VASP, with steps from PET-MAD, 9 runs (112 to 136 atoms): 1,285 to 4,871 s each on 32 vCPUs (AMD EPYC, Intel Xeon).", "search for a defect's site with the learned potential PET-MAD (136 atoms): 61 s on 32 vCPUs (Intel Xeon).", "r²SCAN+rVV10 single point of a capacitor in VASP, with Bader charges by critic2, 2 runs (135 to 136 atoms): 1,035 to 1,056 s each on 32 vCPUs (AMD EPYC).", "PBEsol, LDA, RPBE single points of a capacitor in VASP, 2 runs (135 to 136 atoms): 814 to 996 s each on 32 vCPUs (Intel Xeon).", "PBEsol single point of a capacitor in VASP, 2 runs (135 to 136 atoms): 1,068 to 1,196 s each on 32 vCPUs (AMD EPYC).", "r²SCAN+rVV10 single point of a capacitor with spin in VASP, 2 runs (135 to 136 atoms): 2,712 to 4,445 s each on 32 vCPUs (AMD EPYC, Intel Xeon).", "TASK single point of a capacitor in VASP (136 atoms): 928 s on 32 vCPUs (Intel Xeon).", "r²SCAN+rVV10 band edges and Berry phase of a crystal that repeats the film's middle in VASP (12 atoms): 83 s on 32 vCPUs (AMD EPYC)."]}